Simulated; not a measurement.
{"subject": "a clean grain boundary", "material": "TaN (WC type)", "boundary": "(43-73) twin boundary", "method": "Plane-wave PAW DFT in our DFT code, at 0 K, without vibrations or spin–orbit coupling. The cell is a periodic bicrystal of 132 atoms, with two equivalent boundaries about 13 Å apart. r²SCAN relaxed its atoms (to 0.01 eV/Å, from a shaken start in place of the program's test for saddles) and its third vector, with the other two held at r²SCAN's bulk lattice. The boundary's energy is the bicrystal's excess over the perfect crystal, on the same k-points in the plane. The work of separation is the energy to part one boundary into two faces in the same repeat, so it has no plastic work and no larger reconstruction. The faces are as the cut leaves them, and may keep part of the boundary. r²SCAN relaxed the faces on a coarser mesh, and their energy is on the bicrystal's. The values in PBEsol and RPBE are single points on r²SCAN's structures, scaled evenly to each method's own bulk volume. The bicrystal's mesh has 60 k-points, a Gaussian smearing of 0.15 eV is extrapolated to none, and the smooth cutoff's middle is 510 eV in r²SCAN, 480 eV in PBEsol and 480 eV in RPBE. The search for lower electronic states was on for these energies.", "search": "Potentials only proposed the structures. 3,671 trials, many with annealing, varied the grains' slide and the boundary's number of atoms, in repeats of up to 2 coincidence cells, at the crystal's own composition. Most ran on the learned potential NEP89, and the learned potential PET-MAD ranked the best. The first two searches, which were independent, ended on the same energy. r²SCAN relaxed 4 candidates, and this is the lowest that ended soundly, or the simplest within 0.003 J/m² plus 0.7% of it. The cut is the weakest that the potential found among 104 flat and wavy ones, with the two weakest compared in r²SCAN.", "lab_check": "Our energies of conducting compounds' boundaries have no lab check, as we found no usable measurement.", "our_tests": "These are of samples from all our crystals. Of 62 boundaries searched again, about three times as long and from other seeds, 4 fell by 3 to 5% in energy and no other by over 1%. In 30, grains 1.7 times as thick changed the energy by 1.3% on average (at most 6.5%), and the excess volume by 0.03 Å (10% of its mean). Relaxing 13 again, with no symmetry and the program's own tolerances and test for saddles, left 12 within 0.5%, while one grain of the other transformed. On six, VASP's r²SCAN was within 3% of our DFT code's in the work of separation, and in the energy within 4%, or 0.003 J/m² for a twin of 0.02.", "doubts": ["Its work of separation is an upper bound, as a larger repeat or a further search may find a weaker cut."], "geometry": {"relation": "The upper grain is the lower one turned by 180° about the boundary's normal.", "disorientation_deg": 68, "lower_grain's_directions": {"x": "[-12-1-3]"}, "r²SCAN_lattice_constants_A": [2.937, 2.937, 2.885], "in_series": ["twins by 180° about the boundary's normal"]}, "boundary_energy_J_m2": {"r²SCAN": 2.748, "PBEsol": 2.737, "RPBE": 2.365}, "work_of_separation_J_m2": {"r²SCAN": 4.23, "PBEsol": 4.44, "RPBE": 3.35}, "agreement": "The methods agree on the sign of the boundary's energy, and span 14% of r²SCAN's value. The methods agree on the sign of the work of separation, and span 26% of r²SCAN's value.", "r²SCAN_plain_faces": {"about": "r²SCAN relaxed the perfect crystal's slab, 14 Å thick or more and in its smallest repeat, at the flat cut on this plane that the potential found weakest. Where the grains' planes differ, it's the mean of their two slabs. The work to those faces is the work of that cleaving less the boundary's energy.", "work_of_cleaving_the_perfect_crystal_J_m2": 7.05, "work_of_separation_to_those_faces_J_m2": 4.3}, "r²SCAN_form": {"about": "A bond joins unlike atoms within 2.78 Å, so any between like atoms go uncounted. An atom is disturbed if its nearest shells, of twelve or more atoms, lie, as a root mean square, over a tenth of the shortest bond from their places in either grain. A hole's radius is the distance from its middle to the nearest nucleus. Counts are for one boundary.", "excess_volume_A3_per_A2": 0.41, "repeat_in_coincidence_cells": 1, "repeat's_area_A2": 56.2, "the_boundary's_plane_is": "no mirror or glide plane", "disturbed_atoms_per_nm2": 48.1, "net_bonds_missing_per_nm2": 14.2, "bonds_cut_in_separation_per_nm2": 23.1, "shortest_distances_A": {"bicrystal": {"N–N": 2.72, "N–Ta": 2.09, "Ta–Ta": 2.78}, "bulk": {"N–N": 2.88, "N–Ta": 2.23, "Ta–Ta": 2.88}}, "roomiest_hole's_radius_A": {"bicrystal": 2.07, "bulk": 1.84}}, "r²SCAN_sites": {"about": "The 12 most disturbed of the boundary's unlike sites, and then the bulk's.", "columns": ["element", "height_over_the_boundary_A", "in_each_repeat", "bonds", "shortest_bond_A", "mean_bond_A", "voronoi_volume_A3", "bader_charge_e"], "rows": [["N", -1.27, 1, 6, 2.11, 2.32, 12.1, -1.67], ["N", 0.5, 1, 5, 2.09, 2.16, 11.6, -1.68], ["N", 1.92, 1, 6, 2.09, 2.33, 12.5, -1.63], ["Ta", -0.46, 1, 5, 2.09, 2.23, 12.3, 1.69], ["N", -1.26, 1, 5, 2.11, 2.18, 11.6, -1.62], ["N", 2.46, 1, 5, 2.09, 2.17, 11.4, -1.7], ["Ta", -1.09, 1, 5, 2.12, 2.23, 12.3, 1.59], ["Ta", 1.13, 1, 5, 2.09, 2.29, 12.6, 1.55], ["Ta", -0.38, 1, 5, 2.11, 2.22, 11.9, 1.63], ["Ta", 1.09, 1, 5, 2.18, 2.25, 12.6, 1.42], ["Ta", -1.96, 1, 6, 2.19, 2.31, 11.6, 1.67], ["Ta", 2.7, 1, 5, 2.09, 2.22, 11.9, 1.55], ["Ta", "bulk", null, 6, 2.23, 2.23, 10.8, 1.66], ["N", "bulk", null, 6, 2.23, 2.23, 10.8, -1.66]]}, "r²SCAN_other_forms": [{"repeat_in_coincidence_cells": 1, "boundary_energy_J_m2": 3.145, "excess_volume_A3_per_A2": 0.51}, {"repeat_in_coincidence_cells": 1, "boundary_energy_J_m2": 3.143, "excess_volume_A3_per_A2": 0.5}], "r²SCAN_structure": {"about": "The relaxed bicrystal, in Cartesian Å. One boundary lies at z = 13.07, and the other at about 0.", "cell": [[4.116, 0.0, 0.0], [-0.828, 13.65, 0.0], [0.0, 0.0, 26.133]], "atoms": ["N 0.29 6.01 0.19", "N 2.03 10.53 0.36", "N 1.07 2.19 0.50", "Ta 2.32 5.61 0.77", "Ta 3.18 1.58 1.09", "Ta 0.05 10.98 1.13", "N 2.37 7.69 1.35", "N 3.24 3.77 1.56", "N 3.21 13.28 1.92", "Ta 0.26 7.24 1.94", "Ta 1.18 3.28 2.29", "N 0.21 9.38 2.46", "Ta 1.31 12.89 2.70", "N 1.24 5.45 2.76", "Ta 2.29 8.97 3.08", "N 2.16 1.42 3.08", "Ta 3.29 4.96 3.45", "N 2.28 11.11 3.60", "Ta 0.10 0.93 3.76", "N 3.32 7.15 3.91", "Ta 0.25 10.64 4.23", "N 0.16 3.14 4.25", "Ta 1.26 6.67 4.61", "N 0.28 12.81 4.66", "Ta 2.22 2.66 4.95", "N 1.29 8.85 5.06", "Ta 2.35 12.32 5.38", "N 2.27 4.85 5.42", "Ta 3.35 8.37 5.77", "N 3.21 0.86 5.78", "Ta 0.20 4.37 6.11", "N 3.37 10.54 6.23", "Ta 1.15 0.39 6.49", "N 0.25 6.56 6.58", "N 1.20 2.56 6.93", "Ta 1.32 10.06 6.94", "Ta 2.30 6.08 7.27", "N 1.34 12.24 7.36", "Ta 3.26 2.10 7.64", "N 2.34 8.27 7.75", "Ta 3.39 11.76 8.08", "N 3.31 4.27 8.08", "Ta 0.28 7.79 8.45", "N 0.14 0.30 8.48", "Ta 1.25 3.80 8.78", "N 0.31 9.97 8.94", "Ta 1.37 13.48 9.20", "N 1.31 5.98 9.24", "N 2.24 2.01 9.62", "Ta 2.37 9.49 9.68", "Ta 3.37 5.50 9.94", "N 2.39 11.70 10.07", "Ta 0.17 1.54 10.31", "N 3.46 7.62 10.32", "N 0.25 3.70 10.76", "Ta 0.32 11.23 10.78", "Ta 1.43 7.22 11.11", "N 0.33 13.40 11.11", "Ta 2.27 3.24 11.49", "N 1.21 9.28 11.79", "N 2.41 5.33 11.81", "Ta 2.38 12.84 11.98", "N 3.22 1.41 12.31", "Ta 0.34 5.08 12.61", "Ta 3.07 9.71 12.68", "Ta 1.14 0.97 12.98", "N 3.00 7.64 13.26", "N 1.26 3.12 13.43", "N 2.22 11.46 13.57", "Ta 0.97 8.03 13.83", "Ta 0.11 12.07 14.15", "Ta 3.24 2.67 14.20", "N 0.92 5.96 14.41", "N 0.05 9.88 14.63", "N 0.07 0.37 14.98", "Ta 3.03 6.41 15.01", "Ta 2.11 10.37 15.35", "N 3.08 4.27 15.52", "Ta 1.97 0.76 15.77", "N 2.05 8.20 15.83", "Ta 0.99 4.68 16.15", "N 1.13 12.23 16.15", "Ta 0.00 8.69 16.51", "N 1.01 2.54 16.67", "Ta 3.19 12.72 16.83", "N -0.03 6.50 16.97", "Ta 3.04 3.01 17.29", "N 3.13 10.51 17.32", "Ta 2.02 6.98 17.67", "N 3.01 0.84 17.73", "Ta 1.07 10.99 18.02", "N 2.00 4.80 18.13", "Ta 0.94 1.33 18.45", "N 1.02 8.80 18.48", "Ta -0.06 5.28 18.83", "N 0.07 12.79 18.85", "Ta 3.09 9.28 19.18", "N -0.08 3.11 19.30", "Ta 2.13 13.26 19.56", "N 3.04 7.09 19.64", "N 2.09 11.08 19.99", "Ta 1.97 3.59 20.01", "Ta 0.98 7.57 20.34", "N 1.95 1.41 20.43", "Ta 0.03 11.55 20.70", "N 0.94 5.38 20.81", "Ta -0.11 1.89 21.14", "N -0.02 9.38 21.15", "Ta 3.00 5.86 21.51", "N 3.15 13.35 21.54", "Ta 2.04 9.85 21.85", "N 2.98 3.68 22.01", "Ta 1.92 0.17 22.26", "N 1.97 7.67 22.30", "N 1.05 11.64 22.69", "Ta 0.92 4.16 22.74", "Ta -0.09 8.15 23.00", "N 0.89 1.94 23.13", "Ta 3.12 12.11 23.38", "N -0.17 6.03 23.39", "N 3.04 9.95 23.83", "Ta 2.97 2.42 23.85", "Ta 1.86 6.43 24.17", "N 2.95 0.25 24.18", "Ta 1.02 10.41 24.56", "N 2.08 4.37 24.86", "N 0.88 8.32 24.87", "Ta 0.91 0.81 25.04", "N 0.06 12.24 25.37", "Ta 2.94 8.57 25.67", "Ta 0.21 3.94 25.75", "Ta 2.14 12.68 26.04"]}, "notes_on_the_results": {"doubts": ["In r²SCAN the cleaved cell is spin-polarised."]}, "run_times": ["search for the boundary's low forms, on the learned potential NEP89 (in LAMMPS) and the learned potential PET-MAD, 4 runs: 1,288 to 1,801 s each on 16 vCPUs (AMD EPYC).", "r²SCAN relaxation of the bulk, in our DFT code (2 atoms): 33 s on 16 vCPUs (AMD EPYC).", "r²SCAN relaxation of one form of the boundary, with single points of it and of the perfect crystal, in our DFT code, 2 runs (132 to 252 atoms): 1,646 to 2,583 s each on 32 vCPUs (AMD EPYC, AMD EPYC 9755).", "r²SCAN relaxation of one form of the boundary, with single points of it and of the perfect crystal, in our DFT code, 2 runs (124 atoms): 1,682 to 5,914 s each on 16 vCPUs (AMD EPYC, Intel Xeon).", "r²SCAN single points of the bicrystal and the perfect crystal, in our DFT code (132 atoms): 2,303 s on 32 vCPUs (Intel Xeon).", "search for the weakest cut, on the learned potential PET-MAD (132 atoms): 205 s on 16 vCPUs (AMD EPYC).", "r²SCAN relaxation and single point of the cleaved cell, in our DFT code (132 atoms): 3,914 s on 32 vCPUs (AMD EPYC).", "r²SCAN relaxation and single point of the cleaved cell, in our DFT code, in which at least one calculation stopped for want of memory (132 atoms): 8,486 s on 32 vCPUs (AMD EPYC).", "r²SCAN relaxation and single point of the cleaved cell, in our DFT code, 2 runs (74 to 132 atoms): 217 to 486 s each on one H100.", "PBEsol relaxation of the bulk, in our DFT code (2 atoms): 27 s on 16 vCPUs (AMD EPYC).", "PBEsol single points of the bicrystal and the perfect crystal, in our DFT code (132 atoms): 51 s on one H100.", "PBEsol single point of the cleaved cell, in our DFT code (132 atoms): 48 s on one H100.", "RPBE relaxation of the bulk, in our DFT code (2 atoms): 26 s on 16 vCPUs (AMD EPYC).", "RPBE single points of the bicrystal and the perfect crystal, in our DFT code (132 atoms): 51 s on one H100.", "RPBE single point of the cleaved cell, in our DFT code (132 atoms): 56 s on one H100.", "r²SCAN single points of the bicrystal and the perfect crystal, in our DFT code, 2 runs (124 atoms): 120 to 230 s each on one H100.", "search for the perfect crystal's weakest flat cut, on the learned potential PET-MAD (74 atoms): 30 s on 8 vCPUs (AMD EPYC)."]}